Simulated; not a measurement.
{"series": "Adsorption of compounds of Hf on bare monoclinic ZrO₂(-111)", "what_changes": "the ligands", "about": "These values are gathered from the members' own records, and the series may have further members that aren't given here. A pair of members is compared in the methods that have both. The methods disagree on it if two put it in opposite orders, each by more than any stated margin, and it's otherwise too close to tell if one is within that margin. Signs are counted likewise. A percentage is null where the mean size is within the margin. Agreement between methods doesn't show that they're right.", "quantities": [{"quantity": "adsorption energy, in eV", "methods_and_checks": ["Plane-wave PAW DFT, with one adsorbate in a periodic slab's cell. A learned potential proposed the poses, r²SCAN+rVV10 relaxed the best, and the other functionals took its lowest structure, which they relaxed again on metals and left as it was elsewhere, so another form may be lower in them. Each value is for the lowest structure found in which the adsorbate stays whole, counted from the clean slab and the free adsorbate, and is negative for binding. A member that reacted in every start, or in effect in its lowest structure, is missing. Reactions weren't searched for and no barrier was calculated, so a member with no remark on a lower product may be only metastable too. Members can also differ in their cell, as each one's coverage shows, and unlike surfaces in their slab's thickness and in how fully they're ended."], "members": [{"member": "HfCl4", "note": "0.8 per nm²; Hf bonded to the surface's O at 1.99 Å, with 1 Hf–Cl bond much stretched; its class is unchecked against measurements; its own record has a doubt", "r²SCAN+rVV10": -3.42, "rev-vdW-DF2": -2.88, "RPBE-D3": -2.45, "HSE06-D3": -3.71, "ωB97M-V": -3.7}, {"member": "HfI4", "note": "0.8 per nm²; Hf bonded to the surface's O at 1.97 Å; its class is unchecked against measurements", "r²SCAN+rVV10": -3.83, "rev-vdW-DF2": -3.26, "RPBE-D3": -3.03, "HSE06-D3": -4.57, "ωB97M-V": -4.27}, {"member": "Hf(NMe2)4", "note": "0.8 per nm²; Hf bonded to the surface's O at 2.17 Å; its class is unchecked against measurements", "r²SCAN+rVV10": -3.73, "rev-vdW-DF2": -3.08, "RPBE-D3": -2.98, "HSE06-D3": -3.98, "ωB97M-V": -4.11}, {"member": "HfCp(NMe2)3", "note": "0.8 per nm²; Hf bonded to the surface's O at 2.17 Å; its class is unchecked against measurements", "r²SCAN+rVV10": -2.69, "rev-vdW-DF2": -2.08, "RPBE-D3": -1.9, "HSE06-D3": -2.97, "ωB97M-V": -3.09}, {"member": "Hf(NEtMe)4", "note": "0.8 per nm²; Hf bonded to the surface's O at 2.15 Å; its class is unchecked against measurements", "r²SCAN+rVV10": -3.62, "rev-vdW-DF2": -2.97, "RPBE-D3": -2.93, "HSE06-D3": -3.95, "ωB97M-V": -4.03}], "agreement": {"margin": 0.05, "all methods": {"on_each_member's_sign": {"agree": 5, "disagree": 0}, "on_each_pair's_order": {"agree": 8, "disagree": 0, "too_close_to_tell": 2}}, "rev-vdW-DF2 against r²SCAN+rVV10": {"on_each_member's_sign": {"agree": 5, "disagree": 0}, "on_each_pair's_order": {"agree": 10, "disagree": 0}, "mean_difference": 0.604, "mean_absolute_difference_as_percent_of_the_mean_size": 17.5, "mean_absolute_difference_in_changes_between_members_as_percent_of_their_mean_size": 11.6}, "RPBE-D3 against r²SCAN+rVV10": {"on_each_member's_sign": {"agree": 5, "disagree": 0}, "on_each_pair's_order": {"agree": 8, "disagree": 0, "too_close_to_tell": 2}, "mean_difference": 0.8, "mean_absolute_difference_as_percent_of_the_mean_size": 23.1, "mean_absolute_difference_in_changes_between_members_as_percent_of_their_mean_size": 23.6}, "HSE06-D3 against r²SCAN+rVV10": {"on_each_member's_sign": {"agree": 5, "disagree": 0}, "on_each_pair's_order": {"agree": 9, "disagree": 0, "too_close_to_tell": 1}, "mean_difference": -0.378, "mean_absolute_difference_as_percent_of_the_mean_size": 10.9, "mean_absolute_difference_in_changes_between_members_as_percent_of_their_mean_size": 39.8}, "ωB97M-V against r²SCAN+rVV10": {"on_each_member's_sign": {"agree": 5, "disagree": 0}, "on_each_pair's_order": {"agree": 10, "disagree": 0}, "mean_difference": -0.382, "mean_absolute_difference_as_percent_of_the_mean_size": 11.0, "mean_absolute_difference_in_changes_between_members_as_percent_of_their_mean_size": 13.5}}}]}